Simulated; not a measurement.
{"property": "local vibrational modes of a defect", "host": "α-Al₂O₃", "formula": "Al2O3", "defect": "C on a site of O paired with C on a site of O", "symbol": "C_O–C_O", "charge": "-2", "space_group_of_the_host": "R-3c", "series": ["Local modes of C on a site of O paired with another defect, in α-Al₂O₃", "Local modes of C_O–C_O in α-Al₂O₃, by charge", "Local modes of C_O–C_O(-2) across hosts"], "method": "Every value is calculated by DFT, and not measured, in the plane-wave PAW program VASP 6.6.1, and is in the meta-GGA r²SCAN unless it's under another method's name. The cell has 80 sites, on the lattice of r²SCAN in our DFT code, with one mean-value k-point, a cutoff of 500 eV and the PAW files Al, C_GW_new and O_GW_new. Its charge has a uniform background, and its forces no correction for that. Each run began with a rough one in PBEsol, from neutral atoms, whose mismatch in charge can set off a BRMIX warning there. The form and spin that it starts from were the lowest at this charge in HSE06, in a search of many sites, shapes and spins in our DFT code, on an earlier build, in which this charge is stable for some Fermi levels. That leaves out states whose carrier spreads into the host's bands. Such a search misses a lower form in about 4% of cases. r²SCAN relaxed that start, and moved each light atom (C#2 and C#1) by ±0.02 Å along three axes. The other force constants began as the perfect supercell's in r²SCAN, with guessed springs for new bonds. Those that a local mode needs were then calculated, by further moves along it, until at least 95% of it lay along calculated moves. That analysis is by our own code. To compare methods, the screened hybrid HSE06 and the GGAs PBEsol and RPBE were each set to relax the defect in that cell, and to move it there along the highest of those modes, up to three (only the highest of a degenerate set), allowing for a small change in their shape. All keep that one lattice. Each method's own would change its values. There is no dispersion term, spin–orbit coupling, temperature or zero-point expansion of the lattice.", "lab_check": "For modes of heavier atoms, r²SCAN passed a check against 45 measured lines in semiconductors, with none in an oxide. It found no mode for one. Its harmonic values of the rest were 2.0% off on average and 9% at worst, and its changes between defects in one host were 8% off, with the right sign in 269 of the 270 that were over 3%. HSE06 was about 2% off, and PBEsol and RPBE 3 to 4% too low. Over both H and heavier atoms, 45 isotope shifts were 4.6% off. Most of the measured lines were read in abstracts, reviews and tables, and no mode in a gap of the host's bands was among them.", "known_error": "In 95 defects in oxides, nitrides and other crystals with wide gaps, a cell of about twice this size changed local modes by 0.5% on average and 2.6% at most, but for one that relaxed otherwise. A 2×2×2 k-mesh changed those of about 120 defects by 0.2% on average and 3% at most. Harder PAW files at 950 eV changed 115 defects' modes by 0.5% on average and 7% at most. Moving every atom changed three defects' by at most 0.2%. A mode near a band's edge can count as local in one cell and not in another, and one can be missed if it's weakly localised, above all in a gap, or if it lies mostly on a displaced neighbour. Under 1,000 cm⁻¹ HSE06's values, which come from its forces, are now and then rough. ", "definitions": "A local mode here lies outside the perfect crystal's phonon bands (over 1% above their top, or in a gap and 2.5% clear of them), and has at least 30% of its kinetic energy on the light atoms and their neighbours. The defect's other atoms may have modes of their own, which are given apart, and only where they were calculated and lie over 2% above the bands. The point group is that of the atoms within about 3 Å of the defect, to 0.05 Å. Modes that it makes degenerate are given as one, at their mean, since the cell's shape and its k-points can split them, and can lower the point group too. Wavenumbers are harmonic unless they're called anharmonic, and are for each element's commonest isotope. Whether a mode shows in infrared absorption or Raman scattering isn't calculated. A light atom's force constants and own wavenumbers are with every other atom held, along its three principal axes, and aren't lines of a spectrum. Its quartiles are those of the wavenumbers among which its kinetic energy along that axis is shared once all atoms move. Inside the host's bands these are rough, since they rest mostly on the perfect crystal's force constants, and are no sharp lines. A small v is a vacancy.", "structure_in_r²SCAN": {"shape": "One C lies 0.42 Å from a 4-fold site of O, with 4 Al at 1.86 to 2.22 Å and 1 C at 1.91 Å. One C lies 0.41 Å from a 4-fold site of O, with 4 Al at 1.88 to 2.06 Å and 1 C at 1.91 Å. Those two atoms are 1.91 Å apart.", "point_group": "C1", "atoms_Å": {"C#1": "0.000 0.000 0.000", "C#2": "0.648 0.963 -1.516", "Al#3": "1.818 -0.073 -0.385", "Al#4": "-0.859 1.230 -2.612", "Al#5": "-0.775 1.315 1.115", "Al#6": "-0.689 -1.439 -1.090", "Al#7": "1.536 2.589 -0.937", "Al#8": "1.473 -0.183 -3.010", "Al#9": "-0.776 -1.416 1.518", "O#10": "0.875 -1.597 -1.964"}, "largest_force_left_eV/Å": 0.01}, "electrons_in_r²SCAN": {"net_spin_μB": 0, "least_gap_within_one_spin_at_the_k_point_eV": 3.82, "energies_of_other_net_spins_above_it_unrelaxed_eV": {"2 μB": 3.24}}, "top_of_the_host's_phonon_bands_in_r²SCAN": "877 cm⁻¹, from the force constants of a perfect cell of 190 sites. Those lack the long-range field of the longest longitudinal optical waves, which may lie higher, or in a gap. Without that field a gap among the optical bands can also close, and a mode in it then isn't listed.", "local_modes": [{"r²SCAN_wavenumber_cm⁻¹": 1005, "degeneracy": 1, "lies": "15% above the host's phonon bands", "motion": "It's shared by C#1 and C#2.", "shares_of_its_kinetic_energy": {"C#2": 0.57, "C#1": 0.2, "Al#3": 0.08, "Al#4": 0.06}, "moves_for_a_longest_of_1": {"C#1": "0.42 -0.27 -0.31", "C#2": "0.78 -0.10 0.62", "Al#3": "-0.22 0.09 -0.04", "Al#4": "-0.17 0.03 -0.12", "Al#5": "-0.05 0.07 0.06", "Al#7": "-0.05 -0.03 -0.03", "O#10": "-0.03 0.07 0.08"}, "changes_of_bonds_with_those_moves": {"C#2–Al#4": 1.21, "C#1–C#2": -0.53, "C#2–Al#3": -1.1, "C#2–Al#7": -0.51, "C#2–Al#8": 0.11, "C#1–Al#3": -0.7, "C#1–Al#5": 0.64, "C#1–Al#6": -0.25, "C#1–Al#9": 0.2}, "direction_of_C#2's_move": "52° from the c axis", "isotopes_in_r²SCAN": [{"change": "¹³C in place of ¹²C at C#2 and C#1", "wavenumber_cm⁻¹": 975, "shift_cm⁻¹": -29.8}], "by_method_cm⁻¹": {"r²SCAN": 1005, "HSE06": 1004, "PBEsol": 991, "RPBE": 1003}, "methods'_range_as_%_of_their_mean": 1.4}, {"r²SCAN_wavenumber_cm⁻¹": 967, "degeneracy": 1, "lies": "10% above the host's phonon bands", "motion": "It's shared by C#1 and C#2.", "shares_of_its_kinetic_energy": {"C#1": 0.52, "C#2": 0.2, "O#10": 0.1, "Al#5": 0.05}, "moves_for_a_longest_of_1": {"C#1": "0.48 -0.64 -0.60", "C#2": "-0.50 -0.04 -0.38", "Al#3": "-0.09 -0.01 0.07", "Al#4": "0.10 -0.01 0.08", "Al#5": "-0.08 0.15 0.13", "Al#6": "0.06 0.08 0.06", "Al#7": "0.03 0.04 0.04", "O#10": "-0.22 0.22 0.22"}, "changes_of_bonds_with_those_moves": {"C#2–Al#4": -0.74, "C#1–C#2": -0.21, "C#2–Al#3": 0.5, "C#2–Al#7": 0.44, "C#1–Al#3": -0.72, "C#1–Al#5": 1.21, "C#1–Al#6": -0.75, "C#1–Al#9": 0.17}, "direction_of_C#1's_move": "53° from the c axis", "isotopes_in_r²SCAN": [{"change": "¹³C in place of ¹²C at C#2 and C#1", "wavenumber_cm⁻¹": 942, "shift_cm⁻¹": -24.7}], "by_method_cm⁻¹": {"r²SCAN": 967, "HSE06": 963, "PBEsol": 949, "RPBE": 964}, "methods'_range_as_%_of_their_mean": 1.8}], "modes_above_the_bands_on_the_defect's_other_atoms": [{"r²SCAN_wavenumber_cm⁻¹": 920, "atom_with_the_largest_share": "O (50%), 2.6 Å from the nearest light atom, with Al at 1.73 Å, Al at 1.80 Å and Al at 1.86 Å"}], "light_atoms_in_r²SCAN": [{"atom": "C#2", "neighbours_Å": {"Al#4": 1.883, "C#1": 1.909, "Al#3": 1.929, "Al#7": 1.941, "Al#8": 2.056}, "principal_axes": [{"axis": "-0.78 0.04 -0.62", "force_constant_eV/Å²": 37.2, "own_wavenumber_cm⁻¹": 918, "quartiles_cm⁻¹": [970, 1000, 1000]}, {"axis": "-0.15 0.96 0.25", "force_constant_eV/Å²": 25.2, "own_wavenumber_cm⁻¹": 756, "quartiles_cm⁻¹": [720, 790, 840]}, {"axis": "0.61 0.28 -0.74", "force_constant_eV/Å²": 10.8, "own_wavenumber_cm⁻¹": 496, "quartiles_cm⁻¹": [390, 480, 560]}]}, {"atom": "C#1", "neighbours_Å": {"Al#3": 1.86, "Al#5": 1.891, "C#2": 1.909, "Al#6": 1.933, "Al#9": 2.216}, "principal_axes": [{"axis": "-0.54 0.61 0.58", "force_constant_eV/Å²": 34.8, "own_wavenumber_cm⁻¹": 888, "quartiles_cm⁻¹": [920, 970, 970]}, {"axis": "0.82 0.53 0.20", "force_constant_eV/Å²": 26.5, "own_wavenumber_cm⁻¹": 774, "quartiles_cm⁻¹": [730, 850, 880]}, {"axis": "0.18 -0.59 0.79", "force_constant_eV/Å²": 9.61, "own_wavenumber_cm⁻¹": 467, "quartiles_cm⁻¹": [380, 420, 510]}]}], "bonds_by_method_Å": {"mean from C#2 to Al#4, Al#3 and Al#7": {"r²SCAN": 1.918, "HSE06": 1.92, "PBEsol": 1.919, "RPBE": 1.914}, "mean from C#1 to Al#3, Al#5 and Al#6": {"r²SCAN": 1.894, "HSE06": 1.894, "PBEsol": 1.898, "RPBE": 1.893}}, "host_crystal": {"primitive_cell_Å": ["-4.7596 0.0000 0.0000", "2.3798 -4.1219 0.0000", "-2.3798 1.3740 4.3321"], "supercell_matrices": {"80 sites": [[-2, -2, 0], [-2, 0, 0], [0, 0, -2]]}}, "run_times": ["r²SCAN relaxation, force constants and local modes, in VASP, in the small cell (80 atoms): 2,255 s on 16 vCPUs (AMD EPYC).", "HSE06 relaxation and displacements, in VASP, in the small cell (80 atoms): 1,258 s on 16 vCPUs (Intel Xeon).", "PBEsol relaxation and displacements, in VASP, in the small cell (80 atoms): 261 s on 16 vCPUs (Intel Xeon).", "RPBE relaxation and displacements, in VASP, in the small cell (80 atoms): 162 s on 16 vCPUs (AMD EPYC).", "r²SCAN single point at another spin, in VASP, in the small cell (80 atoms): 133 s on 16 vCPUs (Intel Xeon)."]}